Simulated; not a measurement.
{"series": "Wet etching by OH⁻, with 2 further water molecules: Si–OSiH₃, with F or OSiH₃ on the centre", "what_changes": "the number of OSiH₃ groups on the centre", "about": "These values are gathered from the members' own records, and the series may have further members that aren't given here. A pair of members is compared in the methods that have both. The methods disagree on it if two put it in opposite orders, each by more than any stated margin, and it's otherwise too close to tell if one is within that margin. Signs are counted likewise. A percentage is null where the mean size is within the margin. Agreement between methods doesn't show that they're right.", "quantities": [{"quantity": "the free-energy barrier at 25 °C, in kJ/mol, as the largest rise from the separate reactants, their complex or an intermediate", "methods_and_checks": ["Each cluster is a free molecule, whose name gives the bond that breaks after a dash, or as atoms 1 and 2 of its SMILES, and one step's rate isn't a film's etch rate. The functionals' values are def2-TZVPD single points by PySCF 2.15.1, in SMD water unless another continuum is named, on B3LYP-D4's structures, which a learned potential proposed, and with B3LYP-D4's vibrations. Any CCSD(T) is Psi4 1.11's DLPNO, with MP2's correction to the basis limit and ωB97M-V's solvation. The separate reactants are the cluster alone, and the etchant with its waters, each at 1 mol/L but for water, which is pure. Every method's barrier is along the path whose top is the lowest found by ωB97M-V, though it may start from a minimum beside that path, and every method's highest free energy is on that same path, which needn't be the lowest by the other methods. These calculations missed their check against measurements. ωB97M-V's barriers are 13 kJ/mol (17%) off on average for molecules in water, and order 49 of 53 clearly different pairs rightly, but its differences are about as far off as the measured ones are large. Against films' etch rates it's 27 kJ/mol (30%) off for Si, Ge and their compounds, and 44 (54%) too low for metals' oxides. It orders only 24 of 35 clear pairs of films rightly, and wrongly makes nitride faster than silica in dilute HF, and Ge slower than Si in H₂O₂.", "Water's own path also runs in such a bath, so a barrier above water's doesn't mean that this etchant slows the step."], "members": [{"member": "SiF₃–OSiH₃", "note": "Associative.", "ωB97M-V": 72.1, "PBE0-D3(BJ)": 69.2, "r²SCAN-D4": 59.8, "LC-ωPBE-D3(BJ)": 67.2, "CCSD(T)": 85.4, "ωB97M-V in C-PCM": 73.7}, {"member": "Si(OSiH₃)F₂–OSiH₃", "note": "Associative.", "ωB97M-V": 60.7, "PBE0-D3(BJ)": 56.3, "r²SCAN-D4": 53.1, "LC-ωPBE-D3(BJ)": 62.8, "CCSD(T)": 62.0, "ωB97M-V in C-PCM": 60.3}], "agreement": {"margin": 4.0, "all methods": {"on_each_member's_sign": {"agree": 2, "disagree": 0}, "on_each_pair's_order": {"agree": 1, "disagree": 0}}, "PBE0-D3(BJ) against ωB97M-V": {"on_each_member's_sign": {"agree": 2, "disagree": 0}, "on_each_pair's_order": {"agree": 1, "disagree": 0}, "mean_difference": -3.65, "mean_absolute_difference_as_percent_of_the_mean_size": 5.5, "mean_absolute_difference_in_changes_between_members_as_percent_of_their_mean_size": 13.2}, "r²SCAN-D4 against ωB97M-V": {"on_each_member's_sign": {"agree": 2, "disagree": 0}, "on_each_pair's_order": {"agree": 1, "disagree": 0}, "mean_difference": -9.95, "mean_absolute_difference_as_percent_of_the_mean_size": 15.0, "mean_absolute_difference_in_changes_between_members_as_percent_of_their_mean_size": 41.2}, "LC-ωPBE-D3(BJ) against ωB97M-V": {"on_each_member's_sign": {"agree": 2, "disagree": 0}, "on_each_pair's_order": {"agree": 1, "disagree": 0}, "mean_difference": -1.4, "mean_absolute_difference_as_percent_of_the_mean_size": 5.3, "mean_absolute_difference_in_changes_between_members_as_percent_of_their_mean_size": 61.4}, "CCSD(T) against ωB97M-V": {"on_each_member's_sign": {"agree": 2, "disagree": 0}, "on_each_pair's_order": {"agree": 1, "disagree": 0}, "mean_difference": 7.3, "mean_absolute_difference_as_percent_of_the_mean_size": 11.0, "mean_absolute_difference_in_changes_between_members_as_percent_of_their_mean_size": 105.3}, "ωB97M-V in C-PCM against ωB97M-V": {"on_each_member's_sign": {"agree": 2, "disagree": 0}, "on_each_pair's_order": {"agree": 1, "disagree": 0}, "mean_difference": 0.6, "mean_absolute_difference_as_percent_of_the_mean_size": 1.5, "mean_absolute_difference_in_changes_between_members_as_percent_of_their_mean_size": 17.5}}}, {"quantity": "the path's highest free energy above the separate reactants at 25 °C, in kJ/mol", "methods_and_checks": ["Each cluster is a free molecule, whose name gives the bond that breaks after a dash, or as atoms 1 and 2 of its SMILES, and one step's rate isn't a film's etch rate. The functionals' values are def2-TZVPD single points by PySCF 2.15.1, in SMD water unless another continuum is named, on B3LYP-D4's structures, which a learned potential proposed, and with B3LYP-D4's vibrations. Any CCSD(T) is Psi4 1.11's DLPNO, with MP2's correction to the basis limit and ωB97M-V's solvation. The separate reactants are the cluster alone, and the etchant with its waters, each at 1 mol/L but for water, which is pure. Every method's barrier is along the path whose top is the lowest found by ωB97M-V, though it may start from a minimum beside that path, and every method's highest free energy is on that same path, which needn't be the lowest by the other methods. These calculations missed their check against measurements. ωB97M-V's barriers are 13 kJ/mol (17%) off on average for molecules in water, and order 49 of 53 clearly different pairs rightly, but its differences are about as far off as the measured ones are large. Against films' etch rates it's 27 kJ/mol (30%) off for Si, Ge and their compounds, and 44 (54%) too low for metals' oxides. It orders only 24 of 35 clear pairs of films rightly, and wrongly makes nitride faster than silica in dilute HF, and Ge slower than Si in H₂O₂.", "Water's own path also runs in such a bath, so a barrier above water's doesn't mean that this etchant slows the step."], "members": [{"member": "SiF₃–OSiH₃", "ωB97M-V": 30.3, "PBE0-D3(BJ)": 33.7, "r²SCAN-D4": 28.3, "LC-ωPBE-D3(BJ)": 34.0, "CCSD(T)": 33.4, "ωB97M-V in C-PCM": 33.8}, {"member": "Si(OSiH₃)F₂–OSiH₃", "ωB97M-V": 23.5, "PBE0-D3(BJ)": 29.1, "r²SCAN-D4": 19.9, "LC-ωPBE-D3(BJ)": 29.8, "CCSD(T)": 33.1, "ωB97M-V in C-PCM": 17.8}], "agreement": {"margin": 4.0, "all methods": {"on_each_member's_sign": {"agree": 2, "disagree": 0}, "on_each_pair's_order": {"agree": 0, "disagree": 0, "too_close_to_tell": 1}}, "PBE0-D3(BJ) against ωB97M-V": {"on_each_member's_sign": {"agree": 2, "disagree": 0}, "on_each_pair's_order": {"agree": 1, "disagree": 0}, "mean_difference": 4.5, "mean_absolute_difference_as_percent_of_the_mean_size": 16.7, "mean_absolute_difference_in_changes_between_members_as_percent_of_their_mean_size": 32.4}, "r²SCAN-D4 against ωB97M-V": {"on_each_member's_sign": {"agree": 2, "disagree": 0}, "on_each_pair's_order": {"agree": 1, "disagree": 0}, "mean_difference": -2.8, "mean_absolute_difference_as_percent_of_the_mean_size": 10.4, "mean_absolute_difference_in_changes_between_members_as_percent_of_their_mean_size": 23.5}, "LC-ωPBE-D3(BJ) against ωB97M-V": {"on_each_member's_sign": {"agree": 2, "disagree": 0}, "on_each_pair's_order": {"agree": 1, "disagree": 0}, "mean_difference": 5.0, "mean_absolute_difference_as_percent_of_the_mean_size": 18.6, "mean_absolute_difference_in_changes_between_members_as_percent_of_their_mean_size": 38.2}, "CCSD(T) against ωB97M-V": {"on_each_member's_sign": {"agree": 2, "disagree": 0}, "on_each_pair's_order": {"agree": 0, "disagree": 0, "too_close_to_tell": 1}, "mean_difference": 6.35, "mean_absolute_difference_as_percent_of_the_mean_size": 23.6, "mean_absolute_difference_in_changes_between_members_as_percent_of_their_mean_size": 95.6}, "ωB97M-V in C-PCM against ωB97M-V": {"on_each_member's_sign": {"agree": 2, "disagree": 0}, "on_each_pair's_order": {"agree": 1, "disagree": 0}, "mean_difference": -1.1, "mean_absolute_difference_as_percent_of_the_mean_size": 17.1, "mean_absolute_difference_in_changes_between_members_as_percent_of_their_mean_size": 135.3}}}]}